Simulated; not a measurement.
{"film": "amorphous In–Sn–Zn oxide (In:Sn:Zn = 1:1:1)", "defect": "an oxygen vacancy", "series": "Oxygen vacancies in amorphous In–Sn–Zn oxide (In:Sn:Zn = 1:1:1), from site to site", "method": "Plane-wave PAW DFT in our DFT code, at the one k-point (¼, ¼, ¼) and at the film's own fixed lattice. r²SCAN found the structures, with the middle of a smooth cutoff at 330 eV in the searches and then at 540 eV. HSE06, DD-PBE0 and HISS are single points at those structures, at 510 eV. DD-PBE0 has 1/ε∞ = 0.256 of exact exchange, by the film's calculated ε∞, and HISS is a double range-separated hybrid. An even number of electrons was relaxed without spin, and then tested for a lower magnetic state in r²SCAN, but in the hybrids only at saddles with a narrow gap. \"HSE06, relaxed\" is no single point, but has each structure converged again in HSE06. At each charge DFT relaxed starting structures about the site, and for a full shell that stayed there a learned potential proposed more. The lowest form at the site was taken, which needn't be the lowest in the cell. Where hops were searched, it then settled, step by step, into any lower minimum that it reaches with its electrons kept, either over less than 0.2 eV or, if that minimum is no hop away, by a way no higher than its lowest hop. Values are for the settled form unless they say otherwise. A vacancy lies at that O site of the perfect film which is left over when all O are matched to those by the least movement, so it can move while trapped electrons stay on some of the same metals. An ionised one often settles at another site, and its main level then includes that move. Annealing, which wasn't done, would let an ionised one find lower sites and the glass close up further about it, and so raise its levels. Where no other start held two electrons, some moved metals or an O by 1 to 3 Å to make room for them, and how fast such a form arises is unknown. A hop moves an O or H by over 1.5 Å to another site, or changes what an H is bonded to. It keeps any trapped electrons at every minimum and saddle on its way, and in r²SCAN has a barrier back of at least 0.15 eV. Its barrier is r²SCAN's highest saddle over the start, with no zero-point energy or correction for images. Where it has several, those within 0.1 eV of that one were tested too, and some lower ones, as where its prefactor is large. Its rate adds the waiting time over any of them that lengthens the wait by a quarter or more in some method. An untested one may still be the slowest. A rate is along that one way, and counts no time in any minimum but the start. A hop's end may fall further. A single hop may be undone, so these aren't the activation energies of diffusion. Climbing-image nudged elastic bands (NEBs) ran towards the likeliest neighbouring minima. A saddle was sought at each hump, and any that converged was relaxed down both sides, until saddles, or NEBs with no hump, joined the two ends, or a few rounds had run. The lowest hops found are given, with each sort of end in turn. Rates are from harmonic transition-state theory with quantum modes and no thermal expansion, times Skodje and Truhlar's tunnelling factor for a parabolic barrier. A prefactor is one saddle's rate divided by exp(−barrier/kT), so it includes the zero-point energy, which the barrier leaves out. Every method's rate has r²SCAN's prefactor, in which any other mode within 15 cm⁻¹ of zero counts as 15. The modes are the whole cell's, at the lower cutoff. Structures and charges are r²SCAN's. A metal counts as bonded to O and to H within 2.65 and 2.45 Å for In, 2.6 and 2.35 Å for Sn and 2.5 and 2.25 Å for Zn. A bond to O is broken or made if it passes that by 0.15 Å on both sides. Coordinates are in Å from the O, the vacant site, the H or the middle of two H.", "film's_making": "The film is modelled by 6 cubic and periodic cells of 150 atoms, with no surface and no hydrogen of their own. They're fully oxidised (In at +3, Sn at +4, Zn at +2), so no cation dopes them, and they have no carriers. A learned potential cooled each from a melt, at 30 K/ps from 1,900 to 700 K, at no pressure. Its cations began mixed at random, and cells so small can't show whether they would separate. 1 more of this film's cells was dropped for beginning to crystallise. r²SCAN relaxed the cells to zero pressure, though a cube keeps a shear stress, mostly of 1 to 2 GPa, and aged them: it put a vacancy (neutral, and +2) or a proton at each O, or a hydride beside each metal atom, relaxed, undid that and relaxed again, and kept forms that were over 0.04 eV lower with no O–O or metal–metal bond. A wider search can still find lower ones. A sputtered or ALD film isn't made so, and its structure may differ.", "known_errors": "A random sample of defects was repeated, across some tens of amorphous oxides of In or Sn with various other cations. At the same structures, 55 r²SCAN barriers differed in VASP by 0.04 eV (root mean square; 5% of their mean). Against the RPA at the same structures, 227 barriers differed by 14% of their mean in r²SCAN, 8% in HSE06, 7% in DD-PBE0 and 18% in HISS (root mean squares). On average r²SCAN's were 7% lower, and HISS's 7% higher. The following tests are of the same methods in amorphous In–Ga–Zn oxides, and not in this film. At 34 sites r²SCAN's search was repeated with twice the effort and another seed. Of their 50 lowest barriers, 37 stayed within 0.05 eV. The rest moved by a median of 24%, and three several-fold, mostly as the defect began in another form. At the full cutoff and with opposite finite differences, 12 hops' r²SCAN prefactors moved by 0.08 of a decade (root mean square; 20%), but the harmonic approximation itself wasn't tested. Converged again in cells eight times as large, in r²SCAN at the lower cutoff, 61 barriers moved by 0.10 eV (root mean square; 12% of their mean), and most where the defect rearranges the film widely. Nine more had saddles whose filled level lay over r²SCAN's conduction edge or within 0.3 eV of it, and at least four of those ionised. Even with their electrons kept at the defect, the nine fell by 25% on average (17% in HSE06 at those structures), and two by over 75%. ", "lab_check": "Nothing that this method gives for defects in this film has been checked against measurements. Against six measured amorphous oxides with Sn or Mg, HSE06's gaps were on average 31% too narrow, and HISS's and DD-PBE0's 12 and 15% off (root mean squares). What follows is of the same method in oxides of In, Ga and Zn alone. We found no measured barrier or rate that is known to be this defect's, so these values are unchecked. Models of films' anneals and transistors' drift that were built on like calculations have missed their tests against measurements.", "cell": {"atoms": "In20 Sn20 Zn20 O90", "side_Å": 12.39, "film's_density_g/cm³": 6.49}, "site": "cell 6, site 113 (In3Sn), an O that was chosen at random, apart from its cell's others", "charges": [{"charge": "+2", "start": {"vacant_O_site_in_the_perfect_film,_which_isn't_the_chosen_one": {"its_metals_(and_how_many_O_each_has)": "Zn at 1.87 Å (4 O), In at 2.17 Å (6 O), Sn at 2.20 Å (6 O), In at 2.21 Å (6 O)", "Bader_charge_e": -1.3, "electron's_potential_energy_over_the_mean_at_O_eV": -0.36}}, "search": "19 relaxations at neighbouring places, 87 NEBs and 94 saddles", "hops": [{"hop": "the vacancy moves", "saddles_on_the_way": 1, "film's_change": {"furthest_move": "O by 1.71 Å", "move_over_0.5_Å": "8 O, 1 Zn and 2 In", "bonds_broken": "5 In–O, 1 Sn–O and 3 Zn–O", "bonds_made": "7 In–O, 1 Sn–O and 2 Zn–O"}, "saddle": {"its_unstable_mode_moves_most": "O", "moving_O's_metals": "In at 2.12 Å (5 O), Sn at 2.13 Å (6 O), Zn at 2.13 Å (4 O)", "atoms_within_3.5_Å_of_the_moving_O_xyz": "O 0.00 0.00 0.00; In -1.94 0.84 0.13; Sn 1.39 -0.95 1.30; Zn -0.61 -1.36 -1.52; O -0.91 2.29 -1.05; Sn 1.05 2.44 -0.62; O 2.71 -0.72 -0.24; O 0.60 -2.69 0.62; O -0.11 -1.15 2.83; O 1.75 0.78 2.44; O 1.10 -1.97 -2.17; O -2.62 -1.02 1.42; In -0.28 1.00 3.05; O 1.40 1.58 -2.50; In -1.36 -2.67 1.39; O -2.15 1.55 2.09; In 2.41 -0.33 -2.47", "imaginary_wavenumber_cm⁻¹": 68}, "end": {"metals_about_the_emptied_site": "InSnZn"}, "end_over_the_start_eV": {"r²SCAN": 0.36, "HSE06": 0.39, "DD-PBE0": 0.4, "HISS": 0.46, "HSE06, relaxed": 0.37}, "barrier_eV": {"r²SCAN": 0.93, "HSE06": 0.96, "DD-PBE0": 0.96, "HISS": 1.01, "HSE06, relaxed": 0.94}, "barrier's_range_across_methods": {"eV": 0.08, "percent_of_their_mean": 8}, "repeats": [{"method": "Exact exchange with RPA correlation in our DFT code, on r²SCAN's orbitals, with a screening cutoff of 200 eV and at the same k-point and structures. The program warns of so coarse a mesh, but in one InGaZnO₄ cell a 2×2×2 one moved a level and two barriers by under 0.01 eV (about 1% of a barrier).", "barrier_eV": 1.0}], "zero-point_change_eV": 0.0, "rates": {"100 °C": {"prefactor_THz": 72.0, "log10_of_the_rate_per_second": {"r²SCAN": 1.2, "HSE06": 1.0, "DD-PBE0": 0.9, "HISS": 0.2, "HSE06, relaxed": 1.1}, "range_in_decades": 1.0}, "250 °C": {"prefactor_THz": 82.0, "log10_of_the_rate_per_second": {"r²SCAN": 4.9, "HSE06": 4.7, "DD-PBE0": 4.7, "HISS": 4.2, "HSE06, relaxed": 4.8}, "range_in_decades": 0.7}, "400 °C": {"prefactor_THz": 86.0, "log10_of_the_rate_per_second": {"r²SCAN": 6.9, "HSE06": 6.8, "DD-PBE0": 6.8, "HISS": 6.4, "HSE06, relaxed": 6.9}, "range_in_decades": 0.6}}}, {"hop": "the vacancy moves", "saddles_on_the_way": 4, "at_the_highest": "a rearrangement on the way", "film's_change": {"furthest_move": "O by 3.44 Å", "move_over_0.5_Å": "12 O, 4 Zn, 3 In and 2 Sn", "bonds_broken": "6 In–O, 3 Sn–O and 5 Zn–O", "bonds_made": "8 In–O, 1 Sn–O and 10 Zn–O"}, "saddle": {"its_unstable_mode_moves_most": "O", "moving_O's_metals": "Zn at 1.84 Å (4 O), In at 2.06 Å (5 O), Sn at 2.19 Å (6 O)", "atoms_within_3.5_Å_of_the_moving_O_xyz": "O 0.00 0.00 0.00; Zn 1.73 0.65 0.00; In -1.67 -0.12 1.21; Sn -0.11 -2.05 -0.76; O -1.17 -0.93 -2.12; O 1.66 0.85 -2.07; Sn -0.32 0.87 -2.64; O -1.53 -2.23 0.79; O 0.48 -1.32 2.75; O 3.04 -0.83 -0.15; O 1.03 -2.96 0.64; O 1.29 -1.94 -2.24; In 2.31 -1.68 1.68; O -2.30 1.80 1.71", "imaginary_wavenumber_cm⁻¹": 58}, "end": {"metals_about_the_emptied_site": "Sn2Zn"}, "end_over_the_start_eV": {"r²SCAN": 0.73, "HSE06": 0.62, "DD-PBE0": 0.62, "HISS": 0.59, "HSE06, relaxed": 0.58}, "barrier_eV": {"r²SCAN": 1.37, "HSE06": 1.39, "DD-PBE0": 1.4, "HISS": 1.54}, "barrier's_range_across_methods": {"eV": 0.16, "percent_of_their_mean": 11}, "zero-point_change_eV": -0.01, "other_saddles_that_slow_it": [{"over_r²SCAN's_highest_eV": {"r²SCAN": -0.03, "HSE06": -0.05, "DD-PBE0": -0.05, "HISS": -0.09}, "imaginary_wavenumber_cm⁻¹": 65, "zero-point_change_eV": -0.01, "prefactor_THz": {"100 °C": 68.0, "250 °C": 77.0, "400 °C": 81.0}}, {"over_r²SCAN's_highest_eV": {"r²SCAN": -0.19, "HSE06": -0.41, "DD-PBE0": -0.42, "HISS": -0.63}, "imaginary_wavenumber_cm⁻¹": 23, "zero-point_change_eV": 0.04, "prefactor_THz": {"100 °C": 6.5, "250 °C": 8.9, "400 °C": 10.0}}], "rates": {"100 °C": {"prefactor_THz": 97.0, "log10_of_the_rate_per_second": {"r²SCAN": -4.8, "HSE06": -4.9, "DD-PBE0": -5.0, "HISS": -6.8}, "range_in_decades": 2.0}, "250 °C": {"prefactor_THz": 110.0, "log10_of_the_rate_per_second": {"r²SCAN": 0.5, "HSE06": 0.5, "DD-PBE0": 0.4, "HISS": -0.9}, "range_in_decades": 1.4}, "400 °C": {"prefactor_THz": 110.0, "log10_of_the_rate_per_second": {"r²SCAN": 3.4, "HSE06": 3.4, "DD-PBE0": 3.4, "HISS": 2.4}, "range_in_decades": 1.0}}, "notes": ["At the saddle, relaxing in HSE06 led to another structure, with a move of 0.6 Å, so that has no value.", "Its rates count the other saddles given too, while the barrier and the prefactor beside them are those of r²SCAN's highest alone. A height over it is from single points at both saddles, as the search left them, with spin tested only at a narrow gap."]}], "notes": ["1 of the lowest hops didn't hold at the full cutoff."]}, {"charge": "0", "start": {"vacant_O_site_in_the_perfect_film": {"its_metals_(and_how_many_O_each_has)": "Sn at 2.04 Å (6 O), In at 2.16 Å (6 O), In at 2.29 Å (6 O), In at 2.35 Å (6 O)", "Bader_charge_e": -1.31, "electron's_potential_energy_over_the_mean_at_O_eV": 0.01}, "trapped_electrons": {"of_the_highest_filled_level": "Sn with 5 O has 24% (and gains 0.81 e), In with 5 O has 6% (and gains 0.17 e)", "closest_of_those_metals": "Sn–In at 3.75 Å, against 3.99 in the perfect film"}}, "search": "12 relaxations at neighbouring places, 15 NEBs and 13 saddles", "ionising": "It can give electrons to the conduction band. In r²SCAN the lowest such way found has its top 0.03 eV over the start. That is only an upper bound, and has no rate, since the band lies well over its true edge at this k-point.", "hops": "None with a converged saddle and its electrons trapped all the way was found within about 3.5 eV, which doesn't show that there is none.", "notes": ["The search went on past any minimum in which its electrons stayed on the same two metals, or in the same lone pair of a Sn, Sb or Ge, and counted that as its own site."]}], "note_on_the_runs": "A run of rough relaxations has up to four, with the time of all and the steps of the longest.", "run_times": ["rough r²SCAN relaxations of a search, in our DFT code, 10 runs (149 atoms): 107 to 1,510 s each on 4 vCPUs (AMD EPYC, Intel Xeon).", "rough r²SCAN bands, with their saddles and descents, in our DFT code, 102 runs (149 atoms): 180 to 5,659 s each on 4 vCPUs (AMD EPYC, Intel Xeon).", "r²SCAN saddle search and single point, in our DFT code, 2 runs (149 atoms): 235 to 597 s each on 8 vCPUs (AMD EPYC, Intel Xeon).", "single points in HSE06, DD-PBE0, HISS, with the search for lower states, in our DFT code, 5 runs (149 atoms): 39 to 59 s each on one H100.", "HSE06 saddle search and single point, in our DFT code, 2 runs (149 atoms): 33 to 47 s each on one H100.", "r²SCAN relaxation and single point, in our DFT code, 4 runs (149 atoms): 174 to 829 s each on 8 vCPUs (AMD EPYC, Intel Xeon).", "HSE06 relaxation and single point, in our DFT code, 3 runs (149 atoms): 25 to 26 s each on one H100.", "the whole cell's rough r²SCAN force constants, by finite differences, in our DFT code, 5 runs (149 atoms): 136 to 191 s each on one H100.", "single point with r²SCAN, then the RPA, in our DFT code, 2 runs (149 atoms): 73 to 81 s each on one H100.", "single points in r²SCAN, HSE06, DD-PBE0, HISS, with the search for lower states, in our DFT code, 3 runs (149 atoms): 37 to 46 s each on one H100."]}